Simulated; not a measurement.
{"material": "P6₃/mmc Ru₂B₃(10-12) on P2₁/c Bi₂O₃(010)", "family": "metals on semiconductors and insulators", "design": {"substrate": "Bi2O3", "film": "Ru2B3", "fit": 1}, "method": "One abrupt interface between two stoichiometric slabs in vacuum, at 0 K, with the film strained to the substrate. Indices are on the axes of each space group's standard setting. Each crystal was relaxed beforehand in r²SCAN+rVV10 in VASP. The learned potential PET-MAD ranked its faces and endings, and with D3 chose the arrangement, and but for magnetic metals and some other magnets set the film's thinning and inner displacements and each slab's far face, which DFT holds as they are. r²SCAN+rVV10 in our DFT code (PAW, 480 eV, dipole correction) relaxed up to 6 Å on each side of the interface, and the same atoms of each slab alone, for up to three pairs of endings. The values are those of the pair with the highest work of separation less the cost of its two cuts, which is the potential's less what the bare slabs gain in DFT. Band edges are those of the unstrained bulk crystals in HSE06, plus any spin–orbit shift, lined up by the atoms' potentials in each slab's middle, and followed to the interface along any field there. The spin–orbit shifts of Bi₂O₃ are HSE06's own, on that build. They're how far the whole zone's edges move, against the mean potential, when the coupling is turned on.", "check_against_measurements": {"summary": "The barriers were compared with published measurements on 249 pairs, whatever face was measured and with a pair's two barriers related by its measured gap, and were 0.45 eV off for electrons and 0.53 for holes (root mean square), with the largest misses on wide gaps. Their differences between two substrates under one metal beat predicting none, though for electrons only narrowly without the gaps of over 5 eV, but those between two metals on one substrate didn't: they were 0.44 eV off against 0.38, though 70% of those measured at 0.2 eV or more had the right sign. The works were compared with those of 62 pairs, mostly from liquid drops on ceramics or glass and then raised by 28% (the median by which the solid metals' calculated surface energies exceed their liquids' measured surface tensions), and were 0.76 J/m² too high on average, most of all on nitrides, SiC and diamond, and their differences were worse than predicting none (1.04 against 0.54 J/m²). The dipole is unchecked. Where two metals' barriers were calculated to differ by 0.65 eV or more, the measured difference was typically a third of that, so a ranking of metals is the calculation's, and may not hold in real contacts. The 25 electron barriers that were calculated at 0.6 eV or less, with 1.5 eV or more for holes, were 0.5 eV too low on average. About a fifth of the library was added after this comparison: most of its magnets, ordered alloys and semimetals, every crystal of over 24 atoms, and those with Pr, Nd or a noble gas. Eleven electron barriers with those metals, seven of them Cr's, were then 0.77 eV off, or 0.43 without Cr on BN, which was 2.2 eV too low. Three more were stopped unfinished.", "properties": {"electron barrier": {"bar": "missed, with an error in a change of substrate of 0.63 eV, against a bar of 0.40 and 1.31 for predicting no change", "least_change_taken_as_resolved": "0.65 eV"}, "hole barrier": {"bar": "missed, with an error in a change of substrate of 0.80 eV, against a bar of 0.40 and 1.71 for predicting no change", "least_change_taken_as_resolved": "0.8 eV"}}, "failed": {"a barrier's change between two metals on one substrate": "an error of 0.44 eV, against a bar of 0.40 and 0.38 for predicting no change", "work of separation": "an error in a change of 1.04 J/m², against a bar of 0.45 and 0.54 for predicting no change"}}, "known_limit": "Against measurements of liquid metals on crystals with a gap, this method's works of separation did worse than predicting no change. They are those of ideal, clean faces, and can be many times the measured ones, above all on diamond, SiC and nitrides.", "warnings": ["Nothing tests how far the two crystals would react in time, or whether this interface could be grown. Other faces, endings or oxygen contents can give very different values."], "caution": "Some of these results are doubtful; see the notes after them.", "substrate": {"formula": "Bi2O3", "space_group": "P2_1/c", "lattice_lengths_A": [5.869, 8.058, 7.445], "face": "(010)", "cells_in_the_ending": 1, "outer_planes_before_relaxing": "BiO, BiO₂ at 1.3 Å, BiO₂ at 2.0 Å", "on_the_relaxed_bare_face": "each element's outermost atom lies at a depth of 0.0 Å for O and 0.1 Å for Bi", "hse06_gap_eV": 2.94, "r2scan_rvv10_gap_without_spin_orbit_coupling_eV": 2.6, "spin_orbit_coupling_included": true, "bare_ionisation_energy_eV": 5.73, "bare_electron_affinity_eV": 2.79}, "film": {"formula": "Ru2B3", "space_group": "P6_3/mmc", "lattice_lengths_A": [2.907, 2.907, 12.76], "face": "(10-12)", "cells_in_the_ending": 1, "outer_planes_before_relaxing": "RuB, RuB₂ at 0.7 Å, RuB₂ at 1.4 Å, RuB at 2.0 Å (the cut goes through a plane of Ru₂B, and leaves it partly filled, with RuB)", "on_the_relaxed_bare_face": "each element's outermost atom lies at a depth of 0.0 Å for Ru and 0.0 Å for B", "note": "The lattice lengths are the unstrained crystal's, and the bare levels the strained film's.", "bare_work_function_eV": 4.93}, "fit": "2 cells of Ru₂B₃(10-12) on 2 of Bi₂O₃(010), with [1-210] along [100], in 80.6 Å² and 200 atoms; the film is strained by +1.2% and −0.1% in the plane and −0.3% along its normal", "values": {"electron_barrier_eV": 0.94, "hole_barrier_eV": 2.0, "work_of_separation_J_per_m2": 1.42, "shortest_distance_across_A": 1.36, "interface_dipole_eV": 1.2}, "standard_errors": {"work_of_separation_J_per_m2": 0.03, "electron_barrier_eV": 0.09, "hole_barrier_eV": 0.09, "interface_dipole_eV": 0.04}, "definitions": {"electron_barrier_eV": "The substrate's conduction edge less the Fermi level.", "hole_barrier_eV": "The Fermi level less the substrate's valence edge.", "work_of_separation_J_per_m2": "The energy to part the interface into two relaxed slabs, with the film still strained.", "shortest_distance_across_A": "The shortest distance between an atom of the substrate and one of the film.", "interface_dipole_eV": "How far joining raises the film's levels against the substrate's, from where a common vacuum level puts them.", "standard_errors": "Rough allowances for tied endings, a field in a slab, charge in r²SCAN's bands or a semimetal's gap on the k-mesh. They aren't statistical, and leave out the method's own error."}, "search": ["the learned potential PET-MAD, with D3's dispersion, relaxed 48 placings of 3 pairs of endings, and has a work of separation of 1.36 J/m² for this one", "Bi₂O₃ ends, before relaxing and in one cell of its face, in BiO, BiO₂ at 1.3 Å, BiO₂ at 2.0 Å", "Ru₂B₃ ends, before relaxing and in one cell of its face, in RuB, RuB₂ at 0.7 Å, RuB₂ at 1.4 Å, RuB at 2.0 Å (the cut goes through a plane of Ru₂B, and leaves it partly filled, with RuB)"], "other_endings": ["in the same DFT with Ru₂B₃ ending in RuB₂, RuB₂ at 0.9 Å, RuB at 1.4 Å, RuB at 2.0 Å (the cut goes through a plane of RuB₃, and leaves it partly filled, with RuB₂), which ranks 0.13 J/m² behind: electron barrier 1.12 eV, hole barrier 1.82 eV, dipole +1.13 eV and work of separation 1.37 J/m², with a bare work function of 5.04 eV for Ru₂B₃ and B–O nearest across (its joined cell's furthest atom, of O, moved 1.93 Å; less sure, for a rearranged joined cell and a rearranged bare slab)", "in the same DFT with Ru₂B₃ ending in RuB, RuB at 0.6 Å, RuB₂ at 1.2 Å, RuB₂ at 1.9 Å (the cut goes through a plane of RuB₂, and leaves it partly filled, with RuB), which ranks 0.32 J/m² behind: electron barrier 0.51 eV, hole barrier 2.43 eV, dipole +1.81 eV and work of separation 1.12 J/m², with a bare work function of 5.11 eV for Ru₂B₃ and B–O nearest across (its joined cell's furthest atom, of B, moved 1.43 Å; less sure, for a rearranged joined cell, a rearranged bare slab and the start of a reaction or of mixing)", "another pair of endings ties with the first, in this ranking or in the potential's alone, so its values could have come first"], "bonding": "shortest distance across 1.36 Å (B–O, the film's atom first); contacts within 1.17 times their covalent radii and 0.7 Å of both atoms' shortest: B–O 2.5 per nm² at 1.36–1.37 Å, B–Bi 2.5 per nm² at 2.50–2.53 Å, Ru–Bi 3.7 per nm² at 2.79–2.90 Å", "structure": {"cell_A": [[5.869, 0.0, 0.0], [-0.127, 13.738, 0.0], [0.0, 0.0, 44.8]], "symbols": "O Bi O Bi O O Bi O Bi O O Bi O Bi O O Bi O Bi O O Bi O Bi O O Bi O Bi O O Bi O Bi O O Bi O Bi O O Bi O Bi O O Bi O Bi O O Bi O Bi O O Bi O Bi O O Bi O Bi O O Bi O Bi O O Bi O Bi O O Bi O Bi O O Bi O Bi O O Bi O Bi O O Bi O Bi O O Bi O Bi O Ru B B Ru B B Ru B B Ru Ru B B Ru B B Ru B B Ru Ru B B Ru B B Ru B B Ru Ru B B Ru B B Ru B B Ru Ru B B Ru B B Ru B B Ru Ru B B Ru B B Ru B B Ru Ru B B Ru B B Ru B B Ru Ru B B Ru B B Ru B B Ru Ru B B Ru B B Ru B B Ru Ru B B Ru B B Ru B B Ru", "substrate_atoms": 100, "positions_from_the_learned_potential_A": [[0.53, 4.81, 6.58], [2.36, 5.8, 6.65], [3.38, 4.24, 7.64], [3.43, 1.82, 7.78], [1.5, 0.03, 7.92], [1.58, 6.76, 8.39], [5.34, 4.85, 8.41], [5.31, 2.51, 8.53], [0.52, 0.86, 9.59], [2.51, 2.02, 9.65], [3.86, 5.47, 10.6], [1.96, 4.39, 10.7], [0.96, 6.01, 11.8], [3.81, 1.53, 11.81], [0.05, 3.36, 11.93], [2.82, 3.51, 12.44], [4.93, 5.33, 12.55], [1.91, 0.86, 12.57], [0.92, 2.51, 13.69], [4.84, 1.42, 13.8], [0.41, 4.86, 14.59], [2.35, 5.94, 14.71], [3.35, 4.29, 15.83], [3.49, 1.9, 15.84], [1.38, 0.08, 15.96], [1.49, 6.79, 16.47], [5.25, 4.97, 16.58], [5.39, 2.58, 16.6], [0.52, 0.93, 17.72], [2.47, 2.01, 17.83], [3.9, 5.45, 18.62], [1.96, 4.36, 18.74], [0.96, 6.01, 19.86], [3.81, 1.53, 19.87], [0.05, 3.36, 19.99], [2.82, 3.51, 20.5], [4.92, 5.38, 20.57], [1.89, 0.86, 20.57], [0.92, 2.52, 21.72], [4.69, 1.55, 21.95], [0.63, 4.73, 22.85], [2.5, 5.89, 22.86], [3.62, 4.25, 23.67], [3.49, 1.97, 23.8], [1.42, 13.61, 23.77], [1.59, 6.67, 24.66], [5.45, 4.82, 24.76], [5.28, 2.56, 24.68], [0.29, 0.8, 25.84], [1.87, 2.93, 25.88], [3.4, 11.68, 6.58], [5.23, 12.67, 6.65], [0.39, 11.11, 7.64], [0.43, 8.69, 7.78], [4.37, 6.9, 7.92], [4.45, 13.62, 8.39], [2.34, 11.72, 8.41], [2.31, 9.38, 8.53], [3.39, 7.73, 9.59], [5.38, 8.89, 9.65], [0.86, 12.34, 10.6], [4.83, 11.26, 10.7], [3.83, 12.88, 11.8], [0.82, 8.4, 11.81], [2.92, 10.22, 11.93], [5.69, 10.38, 12.44], [1.93, 12.2, 12.55], [4.78, 7.73, 12.57], [3.79, 9.38, 13.69], [1.84, 8.29, 13.8], [3.28, 11.73, 14.59], [5.22, 12.81, 14.71], [0.35, 11.16, 15.83], [0.49, 8.77, 15.84], [4.26, 6.95, 15.96], [4.36, 13.66, 16.47], [2.25, 11.84, 16.58], [2.4, 9.44, 16.6], [3.39, 7.8, 17.72], [5.34, 8.88, 17.83], [0.9, 12.32, 18.62], [4.83, 11.23, 18.74], [3.83, 12.88, 19.86], [0.82, 8.4, 19.87], [2.92, 10.22, 19.99], [5.69, 10.38, 20.5], [1.95, 12.2, 20.57], [4.76, 7.68, 20.55], [3.78, 9.37, 21.75], [1.7, 8.43, 21.93], [3.46, 11.53, 22.64], [5.42, 12.76, 22.72], [0.54, 11.08, 23.78], [0.62, 8.87, 23.88], [4.38, 6.81, 24.18], [4.29, 13.59, 24.32], [2.51, 11.93, 24.53], [2.6, 9.28, 24.5], [3.21, 7.63, 25.77], [0.13, 9.21, 26.23], [4.62, 11.85, 38.22], [3.13, 10.24, 38.13], [3.21, 6.31, 37.77], [1.75, 4.86, 37.5], [4.74, 0.14, 37.48], [3.14, 12.98, 37.17], [3.2, 8.48, 37.09], [1.74, 6.93, 37.01], [4.72, 2.86, 36.71], [3.26, 1.26, 36.36], [3.16, 11.05, 36.01], [1.72, 9.4, 35.79], [4.69, 5.5, 35.57], [3.23, 3.86, 35.29], [3.15, 13.09, 35.27], [1.69, 12.07, 34.78], [4.67, 7.5, 34.75], [3.22, 5.91, 34.52], [3.25, 1.95, 34.28], [1.8, 0.35, 33.98], [4.64, 10.14, 33.73], [3.19, 8.51, 33.48], [3.23, 4.57, 33.24], [1.77, 2.96, 32.97], [4.63, 12.16, 32.94], [3.17, 11.13, 32.46], [3.21, 6.59, 32.44], [1.76, 4.99, 32.17], [4.73, 1.05, 31.93], [3.15, 13.15, 31.67], [3.18, 9.21, 31.43], [1.73, 7.6, 31.13], [4.71, 3.66, 30.89], [3.25, 2.06, 30.65], [3.16, 11.22, 30.63], [1.69, 10.19, 30.13], [4.69, 5.69, 30.1], [3.23, 4.06, 29.82], [3.28, 0.13, 29.62], [1.67, 12.23, 29.4], [4.64, 8.3, 29.07], [3.2, 6.7, 28.74], [3.23, 2.68, 28.45], [1.8, 1.07, 28.39], [4.66, 10.33, 28.29], [3.16, 9.44, 27.99], [3.27, 4.73, 27.88], [1.85, 3.15, 27.18], [4.61, 12.93, 27.36], [3.14, 11.39, 27.14], [1.68, 11.85, 38.22], [0.2, 10.24, 38.13], [0.28, 6.31, 37.77], [4.69, 4.86, 37.5], [1.8, 0.14, 37.48], [0.21, 12.98, 37.17], [0.26, 8.48, 37.09], [4.68, 6.93, 37.01], [1.78, 2.86, 36.71], [0.33, 1.26, 36.36], [0.23, 11.05, 36.01], [4.65, 9.4, 35.79], [1.75, 5.5, 35.57], [0.3, 3.86, 35.29], [0.22, 13.09, 35.27], [4.62, 12.07, 34.78], [1.74, 7.5, 34.75], [0.28, 5.91, 34.52], [0.32, 1.95, 34.28], [4.74, 0.35, 33.98], [1.71, 10.14, 33.73], [0.26, 8.51, 33.48], [0.29, 4.57, 33.24], [4.71, 2.96, 32.97], [1.69, 12.16, 32.94], [0.23, 11.13, 32.46], [0.28, 6.59, 32.44], [4.69, 4.99, 32.17], [1.8, 1.05, 31.93], [0.21, 13.16, 31.67], [0.24, 9.2, 31.42], [4.67, 7.6, 31.13], [1.78, 3.66, 30.89], [0.32, 2.06, 30.66], [0.22, 11.22, 30.64], [4.64, 10.19, 30.14], [1.75, 5.69, 30.1], [0.32, 4.06, 29.81], [0.33, 0.16, 29.63], [4.63, 12.24, 29.39], [1.71, 8.29, 29.06], [0.26, 6.74, 28.63], [0.39, 2.69, 28.45], [4.75, 1.1, 28.34], [1.64, 10.31, 28.28], [0.21, 9.15, 27.57], [0.31, 4.73, 27.87], [4.73, 3.25, 27.69], [1.65, 12.93, 27.39], [0.21, 11.34, 27.09]], "relaxed_positions_A": [[0.53, 4.81, 6.58], [2.36, 5.8, 6.65], [3.38, 4.24, 7.64], [3.43, 1.82, 7.78], [1.5, 0.03, 7.92], [1.58, 6.76, 8.39], [5.34, 4.85, 8.41], [5.31, 2.51, 8.53], [0.52, 0.86, 9.59], [2.51, 2.02, 9.65], [3.86, 5.47, 10.6], [1.96, 4.39, 10.7], [0.96, 6.01, 11.8], [3.81, 1.53, 11.81], [0.05, 3.36, 11.93], [2.82, 3.51, 12.44], [4.93, 5.33, 12.55], [1.91, 0.86, 12.57], [0.92, 2.51, 13.69], [4.84, 1.42, 13.8], [0.41, 4.86, 14.59], [2.35, 5.94, 14.71], [3.35, 4.29, 15.83], [3.49, 1.9, 15.84], [1.38, 0.08, 15.96], [1.49, 6.79, 16.47], [5.25, 4.97, 16.58], [5.39, 2.58, 16.6], [0.52, 0.93, 17.72], [2.47, 2.01, 17.83], [3.9, 5.45, 18.62], [1.96, 4.36, 18.74], [0.96, 6.01, 19.86], [3.81, 1.53, 19.87], [0.05, 3.36, 19.99], [2.82, 3.51, 20.5], [4.93, 5.37, 20.59], [1.88, 0.87, 20.54], [0.96, 2.55, 21.73], [4.67, 1.59, 21.93], [0.59, 4.8, 22.72], [2.5, 5.94, 22.8], [3.54, 4.28, 23.66], [3.65, 1.93, 23.81], [1.44, 13.59, 23.66], [1.58, 6.74, 24.58], [5.42, 4.85, 24.64], [5.48, 2.6, 24.5], [0.28, 0.55, 25.97], [1.73, 3.98, 26.47], [3.4, 11.68, 6.58], [5.23, 12.67, 6.65], [0.39, 11.11, 7.64], [0.43, 8.69, 7.78], [4.37, 6.9, 7.92], [4.45, 13.62, 8.39], [2.34, 11.72, 8.41], [2.31, 9.38, 8.53], [3.39, 7.73, 9.59], [5.38, 8.89, 9.65], [0.86, 12.34, 10.6], [4.83, 11.26, 10.7], [3.83, 12.88, 11.8], [0.82, 8.4, 11.81], [2.92, 10.22, 11.93], [5.69, 10.38, 12.44], [1.93, 12.2, 12.55], [4.78, 7.73, 12.57], [3.79, 9.38, 13.69], [1.84, 8.29, 13.8], [3.28, 11.73, 14.59], [5.22, 12.81, 14.71], [0.35, 11.16, 15.83], [0.49, 8.77, 15.84], [4.26, 6.95, 15.96], [4.36, 13.66, 16.47], [2.25, 11.84, 16.58], [2.4, 9.44, 16.6], [3.39, 7.8, 17.72], [5.34, 8.88, 17.83], [0.9, 12.32, 18.62], [4.83, 11.23, 18.74], [3.83, 12.88, 19.86], [0.82, 8.4, 19.87], [2.92, 10.22, 19.99], [5.69, 10.38, 20.5], [1.96, 12.18, 20.58], [4.77, 7.69, 20.52], [3.76, 9.36, 21.77], [1.67, 8.42, 21.92], [3.46, 11.52, 22.61], [5.44, 12.75, 22.66], [0.58, 11.09, 23.67], [0.6, 8.86, 23.9], [4.34, 6.88, 24.05], [4.27, 13.57, 24.23], [2.49, 11.93, 24.48], [2.58, 9.33, 24.43], [3.24, 7.67, 25.73], [0.11, 9.16, 26.28], [4.57, 11.84, 38.25], [3.08, 10.23, 38.16], [3.16, 6.29, 37.8], [1.7, 4.84, 37.54], [4.69, 0.12, 37.52], [3.1, 12.96, 37.21], [3.15, 8.46, 37.12], [1.69, 6.91, 37.05], [4.67, 2.84, 36.75], [3.21, 1.24, 36.4], [3.11, 11.03, 36.05], [1.67, 9.39, 35.83], [4.64, 5.49, 35.6], [3.18, 3.84, 35.33], [3.1, 13.08, 35.31], [1.64, 12.05, 34.82], [4.63, 7.49, 34.78], [3.17, 5.89, 34.55], [3.2, 1.94, 34.32], [1.75, 0.33, 34.02], [4.59, 10.12, 33.77], [3.14, 8.49, 33.52], [3.18, 4.55, 33.27], [1.72, 2.94, 33.01], [4.58, 12.14, 32.98], [3.12, 11.11, 32.5], [3.16, 6.57, 32.47], [1.71, 4.97, 32.21], [4.68, 1.02, 31.96], [3.1, 13.14, 31.7], [3.13, 9.19, 31.46], [1.68, 7.6, 31.17], [4.66, 3.63, 30.94], [3.2, 2.05, 30.69], [3.11, 11.2, 30.67], [1.65, 10.16, 30.16], [4.64, 5.66, 30.14], [3.18, 4.06, 29.88], [3.23, 0.11, 29.64], [1.64, 12.22, 29.42], [4.6, 8.26, 29.11], [3.18, 6.67, 28.76], [3.21, 2.68, 28.55], [1.76, 1.1, 28.4], [4.61, 10.29, 28.31], [3.12, 9.38, 27.94], [3.21, 4.75, 27.9], [1.75, 3.12, 27.54], [4.53, 12.88, 27.41], [3.1, 11.35, 27.13], [1.63, 11.84, 38.25], [0.15, 10.23, 38.16], [0.23, 6.29, 37.8], [4.64, 4.84, 37.54], [1.75, 0.12, 37.52], [0.16, 12.96, 37.21], [0.22, 8.46, 37.12], [4.63, 6.91, 37.05], [1.73, 2.84, 36.75], [0.28, 1.24, 36.4], [0.18, 11.03, 36.05], [4.6, 9.39, 35.83], [1.7, 5.49, 35.6], [0.25, 3.84, 35.33], [0.17, 13.08, 35.31], [4.58, 12.05, 34.82], [1.69, 7.49, 34.78], [0.23, 5.89, 34.55], [0.27, 1.94, 34.32], [4.69, 0.33, 34.02], [1.66, 10.12, 33.77], [0.21, 8.49, 33.52], [0.24, 4.55, 33.27], [4.66, 2.94, 33.01], [1.64, 12.14, 32.98], [0.18, 11.11, 32.5], [0.23, 6.57, 32.47], [4.64, 4.97, 32.21], [1.75, 1.03, 31.96], [0.17, 13.14, 31.7], [0.2, 9.19, 31.46], [4.62, 7.59, 31.17], [1.73, 3.64, 30.94], [0.27, 2.05, 30.69], [0.18, 11.21, 30.66], [4.59, 10.18, 30.16], [1.71, 5.68, 30.17], [0.26, 4.07, 29.89], [0.29, 0.11, 29.64], [4.57, 12.23, 29.42], [1.67, 8.25, 29.09], [0.2, 6.67, 28.78], [0.28, 2.69, 28.55], [4.68, 1.12, 28.4], [1.61, 10.28, 28.3], [0.18, 9.2, 27.64], [0.25, 4.74, 27.9], [4.66, 3.25, 27.72], [1.68, 12.89, 27.42], [0.17, 11.35, 27.14]], "largest_force_eV_per_A": 0.068}, "notes_on_the_results": {"warnings": ["The joined cell has rearranged, moving an atom of O in Bi₂O₃ by 2.2 Å, and another search could end elsewhere.", "The crystals have begun to react or mix, and the values include that. These atoms have lost at least half of their shortest bonds to their own crystal, and are bonded to the other: 2 O of Bi₂O₃ (from Bi to B).", "Alone, the slab of Ru₂B₃ has rearranged, moving an atom of B by 1.5 Å. Its bare levels are that slab's, and the work is measured against it.", "The comparison with measurements had no search of the whole zone, and took every spin–orbit shift from r²SCAN, so it doesn't test how the edges of Bi₂O₃ are found here."]}, "run_times": ["structure search with the learned potential PET-MAD and D3 (200 atoms): 509 s on 16 vCPUs (Intel Xeon).", "r²SCAN+rVV10 potentials and edges of a bulk crystal in our DFT code (20 atoms): 8 s on 16 vCPUs (AMD EPYC).", "HSE06 band edges of a bulk crystal in our DFT code (20 atoms): 19 s on 60 vCPUs (Intel Xeon).", "r²SCAN+rVV10 relaxation of a slab in our DFT code, 7 runs (100 to 200 atoms): 119 to 3,951 s each on 16 vCPUs (AMD EPYC, Intel Xeon).", "r²SCAN+rVV10 single point of a slab in our DFT code, 7 runs (100 to 200 atoms): 66 to 695 s each on 16 vCPUs (AMD EPYC, Intel Xeon).", "HSE06 band edges of Bi₂O₃, at listed points and over the zone, in our DFT code (20 atoms): 18 s on 16 vCPUs (AMD EPYC).", "HSE06 band edges of Bi₂O₃ over the zone, without and with spin–orbit coupling, each started from r²SCAN, in our DFT code (20 atoms): 169 s on 16 vCPUs (Intel Xeon)."]}